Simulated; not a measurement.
{"series": "Adsorption of SiHx on Si(100)-(2×1), with one OH and one H on each dimer, and every OH on the same side of the row", "what_changes": "the number of H", "about": "These values are gathered from the members' own records, and the series may have further members that aren't given here. A pair of members is compared in the methods that have both. The methods disagree on it if two put it in opposite orders, each by more than any stated margin, and it's otherwise too close to tell if one is within that margin. Signs are counted likewise. A percentage is null where the mean size is within the margin. Agreement between methods doesn't show that they're right.", "quantities": [{"quantity": "adsorption energy, in eV", "methods_and_checks": ["Plane-wave PAW DFT, with one adsorbate in a periodic slab's cell. A learned potential proposed the poses, r²SCAN+rVV10 relaxed the best, and the other functionals took its lowest structure, which they relaxed again on metals and left as it was elsewhere, so another form may be lower in them. Each value is for the lowest structure found in which the adsorbate stays whole, counted from the clean slab and the free adsorbate, and is negative for binding. A member that reacted in every start, or in effect in its lowest structure, is missing. Reactions weren't searched for and no barrier was calculated, so a member with no remark on a lower product may be only metastable too. Members can also differ in their cell, as each one's coverage shows, and unlike surfaces in their slab's thickness and in how fully they're ended."], "members": [{"member": "SiH2", "note": "0.8 per nm²; Si bonded to the surface's O at 1.89 Å; counted from a metastable form of the clean slab; the search also met a lower product of a reaction, at -3.27 eV in r²SCAN+rVV10; its class is unchecked against measurements", "r²SCAN+rVV10": -1.57, "rev-vdW-DF2": -1.45, "RPBE-D3": -1.29, "HSE06-D3": -1.6, "ωB97M-V": -1.38}, {"member": "SiH3", "note": "0.8 per nm²; Si bonded to the surface's Si at 2.35 Å, with 1 Si–Si bond of the slab opened; counted from a metastable form of the clean slab; the search also met a lower product of a reaction, at -1.04 eV in r²SCAN+rVV10; its class is unchecked against measurements", "r²SCAN+rVV10": -0.84, "rev-vdW-DF2": -0.84, "RPBE-D3": -0.83, "HSE06-D3": -1.0, "ωB97M-V": -0.87}, {"member": "SiH4", "note": "0.8 per nm²; no bond to the surface; counted from a metastable form of the clean slab; its class is unchecked against measurements", "r²SCAN+rVV10": -0.26, "rev-vdW-DF2": -0.25, "RPBE-D3": -0.22, "HSE06-D3": -0.33, "ωB97M-V": -0.32}], "agreement": {"margin": 0.05, "all methods": {"on_each_member's_sign": {"agree": 3, "disagree": 0}, "on_each_pair's_order": {"agree": 3, "disagree": 0}}, "rev-vdW-DF2 against r²SCAN+rVV10": {"on_each_member's_sign": {"agree": 3, "disagree": 0}, "on_each_pair's_order": {"agree": 3, "disagree": 0}, "mean_difference": 0.0433, "mean_absolute_difference_as_percent_of_the_mean_size": 4.9, "mean_absolute_difference_in_changes_between_members_as_percent_of_their_mean_size": 9.2}, "RPBE-D3 against r²SCAN+rVV10": {"on_each_member's_sign": {"agree": 3, "disagree": 0}, "on_each_pair's_order": {"agree": 3, "disagree": 0}, "mean_difference": 0.11, "mean_absolute_difference_as_percent_of_the_mean_size": 12.4, "mean_absolute_difference_in_changes_between_members_as_percent_of_their_mean_size": 20.6}, "HSE06-D3 against r²SCAN+rVV10": {"on_each_member's_sign": {"agree": 3, "disagree": 0}, "on_each_pair's_order": {"agree": 3, "disagree": 0}, "mean_difference": -0.0867, "mean_absolute_difference_as_percent_of_the_mean_size": 9.7, "mean_absolute_difference_in_changes_between_members_as_percent_of_their_mean_size": 9.9}, "ωB97M-V against r²SCAN+rVV10": {"on_each_member's_sign": {"agree": 3, "disagree": 0}, "on_each_pair's_order": {"agree": 3, "disagree": 0}, "mean_difference": 0.0333, "mean_absolute_difference_as_percent_of_the_mean_size": 10.5, "mean_absolute_difference_in_changes_between_members_as_percent_of_their_mean_size": 19.1}}}]}